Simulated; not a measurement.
{"material": "P-3m1 SrZn₂As₂(0001) on Fd-3m Ge(111)", "family": "junctions of semiconductors and insulators", "design": {"substrate": "Ge", "film": "SrZn2As2", "fit": 1}, "method": "One abrupt interface between two stoichiometric slabs in vacuum, at 0 K, with the film strained to the substrate. Indices are on the axes of each space group's standard setting. Each crystal was relaxed beforehand in r²SCAN+rVV10 in VASP. The learned potential PET-MAD ranked its faces and endings, and with D3 chose the arrangement, and but for magnetic metals and some other magnets set the film's thinning and inner displacements and each slab's far face, which DFT holds as they are. r²SCAN+rVV10 in our DFT code (PAW, 480 eV, dipole correction) relaxed up to 6 Å on each side of the interface, and the same atoms of each slab alone, for up to three pairs of endings. The values are those of the pair with the highest work of separation less the cost of its two cuts, which is the potential's less what the bare slabs gain in DFT. A bare slab of diamond, Si, Ge or SiC is then run again, as a single point, from parallel spins on its atoms that lack a fourth neighbour. If that lowers it by over 0.02 J/m², the joined cell is run from the same start. A cell that spin lowers by over 0.005 J/m², and leaves with a force of over 0.3 eV/Å, is relaxed again with it, and each cell's lowest state counts. That is done for the first pair of endings, and for any other that trails it by less than the first's bare slabs gain plus 0.15 J/m², and their ranking then counts each joined cell's gain too. Band edges are those of the unstrained bulk crystals in HSE06, plus any spin–orbit shift, lined up by the atoms' potentials in each slab's middle, and followed to the interface along any field there. The spin–orbit shifts of Ge and SrZn₂As₂ are from r²SCAN in VASP.", "check_against_measurements": {"summary": "The valence offsets were compared with published measurements on 103 pairs, whatever face was measured, and the conduction offsets on 40, many of them derived from measured gaps. They were 0.91 and 0.93 eV off (root mean square). Half of the valence offsets were within 0.38 eV, but 19 missed by over 1 eV, and the worst by 3.9 eV. Sorted afterwards, those with a face that is said to be made neutral by a partly filled plane, or with a warning of a field, did no better than predicting no change, and those with a gap of over 6 eV were about 1.2 eV off. The work and the dipole are unchecked. About a fifth of the library was added after this comparison: most of its magnets, ordered alloys and semimetals, every crystal of over 24 atoms, and those with Pr, Nd or a noble gas.", "properties": {"valence offset": {"bar": "missed, with a mean error in a change of 0.92 eV, against a bar of 0.35 and 1.76 for predicting no change", "least_change_taken_as_resolved": "0.95 eV"}, "conduction offset": {"bar": "missed, with a mean error in a change of 0.70 eV, against a bar of 0.35 and 1.42 for predicting no change", "least_change_taken_as_resolved": "0.95 eV"}}}, "known_limit": "Our DFT code often warns that a k-mesh, which is shifted off Γ, lacks the crystal's symmetry. For 107 bulk crystals with that warning, the HSE06 gaps were within 0.1 eV of VASP's. Its effect on the slabs is untested.", "warnings": ["Nothing tests how far the two crystals would react in time, or whether this interface could be grown. Other faces, endings or oxygen contents can give very different values."], "caution": "Some of these results are doubtful; see the notes after them.", "substrate": {"formula": "Ge", "space_group": "Fd-3m", "lattice_lengths_A": [5.658, 5.658, 5.658], "face": "(111)", "cells_in_the_ending": 1, "outer_planes_before_relaxing": "Ge, Ge at 0.8 Å", "hse06_gap_eV": 0.67, "r2scan_rvv10_gap_without_spin_orbit_coupling_eV": 0.44, "spin_orbit_coupling_included": true, "bare_ionisation_energy_eV": 4.6, "bare_electron_affinity_eV": 3.93}, "film": {"formula": "SrZn2As2", "space_group": "P-3m1", "lattice_lengths_A": [4.202, 4.202, 7.247], "face": "(0001)", "cells_in_the_ending": 1, "outer_planes_before_relaxing": "Zn, As at 0.7 Å, Sr at 2.7 Å", "on_the_relaxed_bare_face": "each element's outermost atom lies at a depth of 0.0 Å for Zn, 0.4 Å for As and 2.6 Å for Sr", "note": "The lattice lengths are the unstrained crystal's, and the bare levels the strained film's.", "hse06_gap_eV": 1.09, "r2scan_rvv10_gap_without_spin_orbit_coupling_eV": 0.73, "spin_orbit_coupling_included": true, "bare_ionisation_energy_eV": 4.53, "bare_electron_affinity_eV": 3.44}, "fit": "1 cell of SrZn₂As₂(0001) on 1 of Ge(111), with [1-210] along [10-1], in 13.9 Å² and 35 atoms; the film is strained by −4.8% and −4.8% in the plane and +3.0% along its normal", "values": {"valence_offset_eV": -0.34, "conduction_offset_eV": 0.07, "work_of_separation_J_per_m2": 1.38, "shortest_distance_across_A": 2.46, "interface_dipole_eV": -0.41, "alignment": "between types I and II, as the two conduction edges are nearly level"}, "standard_errors": {}, "definitions": {"valence_offset_eV": "The film's valence edge less the substrate's.", "conduction_offset_eV": "The film's conduction edge less the substrate's.", "work_of_separation_J_per_m2": "The energy to part the interface into two relaxed slabs, with the film still strained.", "shortest_distance_across_A": "The shortest distance between an atom of the substrate and one of the film.", "interface_dipole_eV": "How far joining raises the film's levels against the substrate's, from where a common vacuum level puts them."}, "search": ["the learned potential PET-MAD, with D3's dispersion, relaxed 32 placings, and has a work of separation of 1.52 J/m² for this one", "Ge ends, before relaxing and in one cell of its face, in Ge, Ge at 0.8 Å", "SrZn₂As₂ ends, before relaxing and in one cell of its face, in Zn, As at 0.7 Å, Sr at 2.7 Å", "the far face of Ge, away from the interface, is capped with hydrogen, which the count of atoms includes"], "other_endings": [], "bonding": "shortest distance across 2.46 Å (Zn–Ge, the film's atom first); contacts within 1.17 times their covalent radii and 0.7 Å of both atoms' shortest: Zn–Ge 7.2 per nm² at 2.46 Å", "structure": {"cell_A": [[4.001, 0.0, 0.0], [-2.0, 3.465, 0.0], [0.0, 0.0, 67.2]], "symbols": "Ge Ge Ge Ge Ge Ge Ge Ge Ge Ge Ge Ge Ge Ge H Zn As Sr As Zn Zn As Sr As Zn Zn As Sr As Zn Zn As Sr As Zn", "substrate_atoms": 15, "positions_from_the_learned_potential_A": [[2.01, 1.16, 9.05], [0.01, 2.31, 9.83], [0.01, 2.31, 12.28], [0.01, 0.0, 13.1], [0.0, 0.0, 15.55], [2.0, 1.15, 16.36], [2.0, 1.15, 18.81], [0.0, 2.31, 19.63], [0.0, 2.31, 22.08], [0.0, 0.0, 22.9], [4.0, 0.0, 25.35], [2.0, 1.16, 26.19], [1.99, 1.16, 28.64], [-0.01, 2.31, 29.47], [2.01, 1.16, 7.51], [1.99, 3.46, 59.69], [-0.01, 2.31, 59.25], [1.99, 1.15, 57.09], [1.99, 3.46, 55.07], [-0.01, 2.31, 54.28], [1.99, 3.46, 52.45], [-0.01, 2.31, 51.66], [1.99, 1.15, 49.63], [1.99, 3.46, 47.61], [-0.01, 2.31, 46.81], [1.99, 3.46, 44.98], [-0.01, 2.31, 44.19], [1.99, 1.15, 42.17], [1.99, 3.46, 40.14], [-0.01, 2.31, 39.35], [1.99, 3.46, 37.52], [-0.01, 2.31, 36.76], [1.99, 1.15, 34.65], [1.99, 3.46, 32.66], [-0.01, 2.31, 31.92]], "relaxed_positions_A": [[2.01, 1.16, 9.05], [0.01, 2.31, 9.83], [0.01, 2.31, 12.28], [0.01, 0.0, 13.1], [0.0, 0.0, 15.55], [2.0, 1.15, 16.36], [2.0, 1.15, 18.81], [0.0, 2.31, 19.63], [0.0, 2.31, 22.08], [0.0, 0.0, 22.9], [3.99, 0.0, 25.35], [1.99, 1.16, 26.18], [1.99, 1.16, 28.64], [-0.01, 2.31, 29.45], [2.01, 1.16, 7.51], [2.0, 3.46, 59.67], [-0.0, 2.3, 59.23], [2.0, 1.15, 57.07], [2.0, 3.46, 55.05], [-0.0, 2.3, 54.25], [2.0, 3.46, 52.42], [0.0, 2.3, 51.63], [2.0, 1.15, 49.61], [2.0, 3.46, 47.58], [-0.0, 2.3, 46.79], [2.0, 3.46, 44.96], [0.0, 2.3, 44.17], [2.0, 1.15, 42.14], [2.0, 3.46, 40.12], [-0.0, 2.3, 39.32], [2.0, 3.46, 37.49], [-0.0, 2.31, 36.73], [2.0, 1.15, 34.64], [2.0, 3.46, 32.63], [-0.01, 2.31, 31.91]], "largest_force_eV_per_A": 0.033}, "spins_of_the_dangling_bonds": ["from a start with parallel spins, and in our DFT code's spheres, the one atom with a dangling bond on Ge's joining face keeps 0.21 µB when it's bare, and next to none in the joined cell", "spin on the dangling bonds of its joining face lowers Ge's bare slab by 0.11 J/m²", "starting the dangling bonds with spin lowers the joined cell by next to nothing"], "notes_on_the_results": {"warnings": ["Alone, the slab of Ge has states deep in its gap, as a face that isn't fully reconstructed does. Its bare levels, the dipole and the work may therefore be far from a real surface's, and so may the line-up where the crystals hardly bond.", "The joined cell has next to no gap in r²SCAN, so the offsets depend on how the states there are filled.", "The dangling bonds' spins were started only in the collinear ways that the method names, on structures that were found without them. r²SCAN often favours magnetism too much, and the real face may have none."]}, "run_times": ["structure search with the learned potential PET-MAD and D3 (35 atoms): 106 s on 16 vCPUs (AMD EPYC).", "r²SCAN+rVV10 potentials and edges of a bulk crystal in our DFT code, 2 runs (2 to 5 atoms): 3 to 5 s each on 16 vCPUs (AMD EPYC).", "HSE06 band edges of a bulk crystal in our DFT code, 2 runs (2 to 5 atoms): 4 to 7 s each on 16 vCPUs (AMD EPYC).", "r²SCAN+rVV10 relaxation of a slab in our DFT code, 3 runs (15 to 35 atoms): 33 to 108 s each on 16 vCPUs (AMD EPYC, Intel Xeon).", "r²SCAN+rVV10 single point of a slab in our DFT code, 3 runs (15 to 35 atoms): 9 to 43 s each on 16 vCPUs (AMD EPYC).", "r²SCAN+rVV10 single point of a slab, from further starts of its spins, in our DFT code, 2 runs (15 to 35 atoms): 17 to 81 s each on 16 vCPUs (AMD EPYC).", "HSE06 band edges of Ge, at listed points and over the zone, in our DFT code (2 atoms): 8 s on 16 vCPUs (AMD EPYC).", "HSE06 band edges of SrZn₂As₂, at listed points and over the zone, in our DFT code (5 atoms): 10 s on 16 vCPUs (AMD EPYC)."]}